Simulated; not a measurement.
{"material": "Fm-3m Ir(100) on Fm-3m LaAs(100)", "family": "metals on semiconductors and insulators", "design": {"substrate": "LaAs", "film": "Ir", "fit": 1}, "method": "Our DFT code. r²SCAN+rVV10 with PAW at 480 eV and a dipole correction, on two stoichiometric slabs that meet at one interface, in vacuum. A metal's slab is about 12 Å thick, and another's about 18 to 22 Å, or less in the densest crystals. The learned potential PET-MAD, with D3, thins the strained film, relaxes each slab's far face, and searches the placings of a few stored endings. It moves a magnetic metal, and some other magnets, only as a whole, and those thin as a usual metal does. For up to three pairs of endings, DFT then relaxes up to 6 Å on each side of the interface, with the rest of the film rigid, and the same atoms of each slab alone. The values are those of the pair with the highest work of separation less the cost of its two cuts, which is the potential's less what the bare slabs gain in DFT. Band edges are the unstrained bulk crystals' in HSE06, plus spin–orbit shifts from r²SCAN in VASP where an element is as heavy as Cu (in a magnet, only with Se, Br, Te or I). They are lined up by the atoms' potentials in each slab's middle, and followed to the interface along any field there. Where a metal's carriers enter r²SCAN's own bands, they are read just behind the relaxed atoms. The crystals were relaxed once beforehand in VASP's r²SCAN+rVV10, and PET-MAD ranked their faces.", "check_against_measurements": {"summary": "The barriers were compared with published measurements on 249 pairs, whatever face was measured and with a pair's two barriers related by its measured gap, and were 0.45 eV off for electrons and 0.53 for holes (root mean square), with the largest misses on wide gaps. Their differences between two substrates under one metal beat predicting none, though for electrons only narrowly without the gaps of over 5 eV, but those between two metals on one substrate didn't: they were 0.44 eV off against 0.38, though 70% of those measured at 0.2 eV or more had the right sign. The works were compared with those of 62 pairs, mostly from liquid drops on ceramics or glass and then raised by 28% (the median by which the solid metals' calculated surface energies exceed their liquids' measured surface tensions), and were 0.76 J/m² too high on average, most of all on nitrides, SiC and diamond, and their differences were worse than predicting none (1.04 against 0.54 J/m²). The dipole is unchecked. Where two metals' barriers were calculated to differ by 0.65 eV or more, the measured difference was typically a third of that, so a ranking of metals is the calculation's, and may not hold in real contacts. The 25 electron barriers that were calculated at 0.6 eV or less, with 1.5 eV or more for holes, were 0.5 eV too low on average. About a fifth of the library was added after this comparison: most of its magnets, ordered alloys and semimetals, every crystal of over 24 atoms, and those with Pr, Nd or a noble gas. Eleven electron barriers with those metals, seven of them Cr's, were then 0.77 eV off, or 0.43 without Cr on BN, which was 2.2 eV too low. Three more were stopped unfinished.", "properties": {"electron barrier": {"bar": "missed, with an error in a change of substrate of 0.63 eV, against a bar of 0.40 and 1.31 for predicting no change", "least_change_taken_as_resolved": "0.65 eV"}, "hole barrier": {"bar": "missed, with an error in a change of substrate of 0.80 eV, against a bar of 0.40 and 1.71 for predicting no change", "least_change_taken_as_resolved": "0.8 eV"}}, "failed": {"a barrier's change between two metals on one substrate": "an error of 0.44 eV, against a bar of 0.40 and 0.38 for predicting no change", "work of separation": "an error in a change of 1.04 J/m², against a bar of 0.45 and 0.54 for predicting no change"}}, "known_limit": "Against measurements of liquid metals on crystals with a gap, this method's works of separation did worse than predicting no change. They are those of ideal, clean faces, and can be many times the measured ones, above all on diamond, SiC and nitrides. Our DFT code often warns that a k-mesh, which is shifted off Γ, lacks the crystal's symmetry. For 107 bulk crystals with that warning, the HSE06 gaps were within 0.1 eV of VASP's. Its effect on the slabs is untested.", "no_result": "LaAs has no gap in HSE06 with spin–orbit coupling.", "run_times": ["r²SCAN+rVV10 potentials and edges of a bulk crystal in our DFT code (2 atoms): 5 s on 16 vCPUs (AMD EPYC).", "HSE06 band edges of a bulk crystal in our DFT code (2 atoms): 5 s on 16 vCPUs (AMD EPYC).", "structure search with the learned potential PET-MAD and D3 (67 atoms): 78 s on 16 vCPUs (AMD EPYC)."]}